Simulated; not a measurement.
{"formula": "V2MnSi", "space_group": "Ama2", "property": "magnetic ground state among collinear orders", "method": {"name": "r²SCAN", "program": "dft", "known_error": "On metals of V to Ni other than oxides and halides in our tests, it told rightly whether a magnet has a net moment or is an antiferromagnet in 82 of 96, made strong magnets' net moments 14% too large on average, and gave moments to 13 of 22 that have no magnetic order. Its competing phases and elements may have used any of our builds. Put on one zero, their energies agreed within 0.13 meV per atom in nine of ten, but about one magnetic run in fifty ended in another state."}, "notes": ["The moments are spins alone, and a site's is that within a sphere whose radius is about 0.4 of its atom's shortest bond.", "A label such as V1 counts that element's sites, in the structure's order.", "The polarisation is averaged over about 0.1 eV.", "Moments that are too large can reverse the polarisation's sign, as they do in iron.", "In our tests r²SCAN made most magnetic metals' net moments too large, a few by over half. A weak moment can be several times too large, and even a large one may not be real."], "caution": "Some of these results are doubtful; see the notes after them.", "structure": {"cell": {"a": 4.567, "b": 6.521, "c": 6.506}, "sites": [["V", "4a", 0, 0, 0], ["V", "4b", 0.25, 0.1217, 0.3753], ["Mn", "4b", 0.25, 0.3741, 0.1236], ["Si", "4b", 0.25, 0.2474, 0.748]], "relaxed_in": "r²SCAN", "starting_structure": "a guess, made by putting other elements into another crystal's structure, and relaxing or resizing it with learned potentials"}, "values": {"magnetic_order": "ferrimagnetic", "kind_of_order_is_decided_in_this_method": true, "net_moment_μB_per_formula_unit": 0.54, "magnetisation_T": 0.13, "site_moments_μB": {"V1": -0.1, "V2": -0.64, "Mn": 1.53}, "spin_polarisation_at_fermi_level_percent": 19, "list_of_orders": [{"order": "the ground state's order (spins opposed in all of the Mn–V2 pairs at 2.28 Å, none of the V2–V2 pairs at 2.78 Å, none of the Mn–Mn pairs at 2.81 Å and none at 4.29 Å)", "energy_meV_per_magnetic_atom": 0}, {"order": "spins opposed in none of the Mn–Mn pairs at 2.81 Å and all at 4.29 Å (0.1 μB on V and 1.2 μB on Mn)", "energy_meV_per_magnetic_atom": 18.8}, {"order": "spins opposed in all of the Mn–V2 pairs at 2.28 Å, all of the V2–V2 pairs at 2.78 Å, all of the Mn–Mn pairs at 2.81 Å and all at 4.29 Å (0.3 μB on V)", "energy_meV_per_magnetic_atom": 21}]}, "ground_state": {"method": "r²SCAN", "program": "dft", "energy_above_hull_meV_per_atom": 5}, "notes_on_the_results": {"notes": ["By their coarse meshes of k-points, the list's energies can be several meV off.", "Spins are opposed in all of the Mn–V2 pairs at 2.28 Å and in all at 2.32 Å.", "This is the lowest state found from 19 collinear starts. The list's distances and energies, per magnetic atom, are from rougher runs with fewer k-points, on the structure relaxed from parallel spins. Some spins of a parallel start turned over by themselves, so there is no relaxed parallel state to compare with. The list leaves out further states, from +25 up. The atoms that count as magnetic here are half of the V and all of the Mn."]}}